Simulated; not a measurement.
{"formula": "La5RuTe2", "space_group": "Pbam", "property": "Bader charges", "method": {"name": "r²SCAN+rVV10, with Bader's analysis of the density", "program": "our DFT code", "known_error": "In our tests on over 100 crystals, our DFT code's and VASP's mean charges of an element differed by 0.01 e in the median, and by about 0.3 e at most, in perchlorates, where our DFT code's match a calculation with all the electrons."}, "notes": ["Sites are numbered by element in the order of the structure's list, and are given only where an element's atoms differ by 0.05 e or more.", "A Bader charge is not an oxidation state: in a salt it's usually smaller, and in an alloy it also counts how the atoms share the space.", "Our own script averages the atoms' charges, and gives any maximum of the density on a bond between two like atoms of a non-metal or metalloid to those atoms.", "Electrons between the atoms, as in an electride, count as an atom's unless the density has a maximum there.", "The values leave out spin–orbit coupling."], "structure": {"cell": {"a": 8.271, "b": 12.759, "c": 4.646}, "sites": [["La", "2a", 0, 0, 0], ["La", "4g", 0.1214, 0.307, 0], ["La", "4h", 0.2014, 0.559, 0.5], ["Ru", "2c", 0, 0.5, 0], ["Te", "4h", 0.0895, 0.8232, 0.5]], "relaxed_in": "r²SCAN+rVV10", "starting_structure": "a guess, made by putting other elements into another crystal's structure, and relaxing or resizing it with learned potentials"}, "values": {"mean_charges_e": {"La": 1.02, "Ru": -2.09, "Te": -1.51}, "charges_of_unlike_sites_e": {"La1": 0.75, "La2": 1.15, "La3": 1.02}, "mean_basin_volumes_Å3": {"La": 26.8, "Ru": 33.0, "Te": 39.1}}, "ground_state": {"method": "r²SCAN+rVV10", "program": "our DFT code", "energy_above_hull_meV_per_atom": 0, "magnetic_order": "none"}, "run_times": {"this_property": ["Our DFT code, r²SCAN+rVV10 single point with Bader charges (16 atoms, 180 k-points): 25 s on 16 vCPUs (AMD EPYC)."]}}